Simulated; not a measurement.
{"property": "binding of a point defect to a dislocation", "host": "Au", "host_structure": "fcc", "dislocation": "1/2⟨110⟩ 60° dislocation", "burgers_vector": "1/2⟨110⟩, 2.89 Å long", "line": "⟨110⟩", "glide_plane": "{111}", "defect": "Mo in place of Au", "series": ["Substitutes for Au, and its vacancy, at the 1/2⟨110⟩ 60° dislocation in Au, by defect", "Mo in place of Au at the dislocations of Au, by dislocation", "Substitutional Mo at the 1/2⟨110⟩ 60° dislocation in fcc elements, by host"], "definition": "The defect's energy in the perfect crystal less that at its best place found at the core, each over the same cell without it, so that a positive value means attraction. The defect is defined by the atoms added and removed, and may take any shape.", "cell": "A periodic cell of 630 atoms, 8.7 Å long along the line, has two straight dislocations of opposite sign. Each lies 22 Å from the nearest other, and the cell was strained to cancel its mean normal stresses across the line, which leaves shear stresses of up to 0.6 GPa. Like dislocations repeat every 44 Å on a glide plane, which makes a split or spread core narrower than a lone one. One dislocation takes the defect.", "method": "Plane-wave PAW DFT in our DFT code, at 0 K, with no vibrations or spin–orbit coupling. Every run has a cutoff of 330 eV (the middle of its fade, and below the program's default for many elements), with our DFT code's larger frozen core for Au, and Gaussian smearing of 0.25 eV. PBEsol relaxed the structures, at its own lattice. The values in r²SCAN and RPBE are single points on those, scaled to each one's own volume. Each supercell's energy follows our DFT code's search for lower electronic states, magnetic ones included. The reference is a perfect supercell of 243 atoms with the same length along the line. Forces are under 0.02 eV/Å, with the atoms over 12 Å across the line from the defect held, on a 1×1×2 k-mesh that is shifted by a quarter step. Half-shifted meshes of 1×2×7 and 3×3×7 in the two cells, run from the same moments with no new search, change PBEsol's binding by -0.01 eV, which is added to each method's value. They also decide between places within 0.08 eV.", "search": "At the core the learned potential PET-MAD made 41 relaxations, from unlike sites and from random leaps. DFT relaxed 6 structures: the lowest of those and some sites picked for their strain or bonding. The perfect crystal was searched likewise, with 1 in DFT.", "known_errors": "This kind of calculation narrowly missed its check against measurements. r²SCAN gave 9 of 13 bindings within a factor of 1.5 (median error 18%), while H in Al, N in Fe, O in Ta and Ag in Al were 36 to 70% too weak. Differences between like cases had 13 of 16 signs right, but a median error of 53%, where 50% was allowed. That covers only the hosts Al, Fe, Ni, Cu, Ag, Ta and W. In a test with embedded-atom potentials, this cell bound a vacancy 15% more strongly in Al and 26% more strongly in Cu than a cell over twice as wide. In 5 DFT repeats, a line at least half as long again changed the binding by 0.015 eV (3%) on average. In 11 random cases, a search twice as wide and from another seed changed none by over 0.03 eV (3%). On nine bindings in Al, Cu, Mo and W, eight of them in smaller cells, r²SCAN in VASP differed by 0.012 eV (2%) on average, and by at most 0.035 eV (9%). On 27 in Al, Nb and Ta it differed by 0.029 eV (4%) on average, and most for Fe, whose moments differed too: by 0.12 eV (14%) in Ta, and by 0.23 eV in Nb, where our DFT code found no binding. In 58 tests of r²SCAN, PBEsol and RPBE on small cells, these settings gave forces within 0.5% of those at 600 eV with the default cores.", "doubts": ["Some of these results are doubtful; see the notes after them."], "binding_energy_eV": {"PBEsol": -0.05, "r²SCAN": -0.07, "RPBE": -0.06}, "agreement": "All find repulsion. They span 0.02 eV, or 33% of their mean size.", "by_place": {"about": "PBEsol's binding at each unlike place that it relaxed, on the relaxations' mesh, plus the finer meshes' change of the best place's binding. So the other rows can be 0.1 eV off.", "columns": ["x from the core's middle (Å)", "y", "the clean site's volume (% over the crystal's)", "nearest atoms", "binding (eV)"], "rows": [[1.3, -0.2, -0.9, "12 Au at 2.75–2.97 Å", -0.05], [-15.5, 0.1, -0.1, "12 Au at 2.81–2.89 Å", -0.01, "between the dislocations"], [3.7, -0.2, -0.5, "12 Au at 2.73–2.98 Å", -0.04], [-5.8, -0.3, -1.2, "11 Au at 2.73–2.89 Å", -0.06], [-3.5, -0.3, -1.3, "11 Au at 2.74–2.89 Å", -0.08], [-3.2, 2.1, 4.7, "12 Au at 2.78–3.18 Å", -0.19]]}, "structures_in_PBEsol": {"about": "Of the main states. Atoms are given in Å from the guest, with z along the line, and at the core y normal to {111}. The crystal's nearest neighbours are 2.89 Å apart. A Löwdin charge depends on its basis, and suits only a comparison of the two places.", "clean_core": {"atoms_unlike_the_crystal's_by_common_neighbour_analysis_in_2.89_ang_of_line": {"hcp": 7, "other": 5}}, "at_the_core": {"ang_from_the_core's_middle": 1.3, "side": "the extra half-plane's (compressed)", "clean_site's_Voronoi_volume_percent_over_the_crystal's": -0.9, "nearest_atoms": "12 Au at 2.75–2.97 Å", "ang_off_its_site": 0.03, "host_atoms_that_moved_over_0.3_bonds": 0, "Lowdin_charge_e": -0.17, "moment_added_to_the_cell_muB": 0.0, "atoms": ["Mo 0.00 0.00 0.00", "Au -2.37 -0.02 -1.39", "Au 2.39 0.06 1.36", "Au -2.36 -0.03 1.47", "Au 2.38 0.05 -1.48", "Au 0.71 2.37 -1.34", "Au 0.82 -2.36 1.35", "Au -0.01 0.03 -2.85", "Au 0.01 0.02 2.86", "Au -1.59 -2.41 -0.04", "Au 0.71 2.37 1.49", "Au 0.81 -2.36 -1.50", "Au -1.82 2.34 0.07", "Au 3.27 -2.38 -0.16", "Au -1.60 -2.46 2.86", "Au -1.60 -2.46 -2.93", "Au -1.95 2.38 -2.83", "Au 3.40 2.47 0.28", "Au -1.94 2.37 2.97"]}, "in_the_perfect_crystal": {"nearest_atoms": "12 Au at 2.84–2.85 Å", "ang_off_its_site": 0.01, "host_atoms_that_moved_over_0.3_bonds": 0, "Lowdin_charge_e": -0.16, "moment_added_to_the_cell_muB": 1.2, "guest's_Hirshfeld_moment_muB": 0.86, "atoms": ["Mo 0.00 0.00 0.00", "Au 0.82 -2.32 -1.42", "Au -2.46 0.00 1.43", "Au 2.46 0.00 -1.43", "Au -1.64 -2.32 0.00", "Au -0.82 2.32 1.43", "Au -2.46 0.01 -1.42", "Au 0.81 -2.32 1.43", "Au 2.47 0.00 1.42", "Au 1.64 2.33 0.00", "Au -0.82 2.33 -1.43", "Au 0.00 0.00 -2.85", "Au 0.01 0.00 2.85", "Au -1.68 -2.36 -2.90", "Au 3.35 -2.37 0.00", "Au -1.68 -2.37 2.91", "Au 1.68 2.37 2.90", "Au 1.68 2.38 -2.90", "Au -3.35 2.38 0.00"]}}, "notes_on_the_results": {"doubts": ["The defect's moment at the core is 2.9 μB in r²SCAN and 2.5 μB in RPBE, but its structure was relaxed with 0.0.", "The defect's moment in the perfect crystal is 2.9 μB in r²SCAN, but its structure was relaxed with 1.2.", "The defect is hardly bound or is repelled, so the value is only that of the best place tried, 1 Å from the core's middle, and would tend to zero farther out."]}, "run_times": ["PBEsol relaxation of the host alone in the dipole's cell, with a search for lower electronic states, in our DFT code (630 atoms): 240 s on one H200.", "a search of a defect's sites and shapes, with the learned potential PET-MAD, 2 runs (243 to 630 atoms): 86 to 142 s each on 16 vCPUs (AMD EPYC, Intel Xeon).", "PBEsol relaxation of the defect in the dipole's cell, with a search for lower electronic states, in our DFT code, 6 runs (630 atoms): 247 to 419 s each on one H100.", "PBEsol single point of the host alone in the dipole's cell, on a finer mesh, in our DFT code (630 atoms): 78 s on one H200.", "PBEsol single point of the defect in the dipole's cell, on a finer mesh, in our DFT code, 4 runs (630 atoms): 55 to 192 s each on one H100.", "PBEsol single point of the defect in the dipole's cell, on a finer mesh, in our DFT code, which lacked memory, which ended unfinished, 2 runs: 5 to 1,756 s each on 32 vCPUs (Intel Xeon).", "PBEsol single point of the host alone in the dipole's cell, on a finer mesh, in our DFT code (630 atoms): 45 s on one H100.", "r²SCAN single point of the defect in the dipole's cell, with a search for lower electronic states, in our DFT code (630 atoms): 260 s on one H100.", "r²SCAN single point of the host alone in the dipole's cell, with a search for lower electronic states, in our DFT code (630 atoms): 214 s on one H100.", "RPBE single point of the defect in the dipole's cell, with a search for lower electronic states, in our DFT code (630 atoms): 168 s on one H100.", "RPBE single point of the host alone in the dipole's cell, with a search for lower electronic states, in our DFT code (630 atoms): 135 s on one H100.", "PBEsol relaxation of the host alone in the perfect supercell, with a search for lower electronic states, in our DFT code (243 atoms): 644 s on 16 vCPUs (AMD EPYC).", "PBEsol relaxation of the defect in the perfect supercell, with a search for lower electronic states, in our DFT code (243 atoms): 40 s on one H100.", "PBEsol single point of the host alone in the perfect supercell, on a finer mesh, in our DFT code (243 atoms): 26 s on one H100.", "PBEsol single point of the defect in the perfect supercell, on a finer mesh, in our DFT code (243 atoms): 109 s on one H100.", "r²SCAN single point of the defect in the perfect supercell, with a search for lower electronic states, in our DFT code (243 atoms): 24 s on one H100.", "r²SCAN single point of the host alone in the perfect supercell, with a search for lower electronic states, in our DFT code (243 atoms): 846 s on 16 vCPUs (AMD EPYC).", "RPBE single point of the defect in the perfect supercell, with a search for lower electronic states, in our DFT code (243 atoms): 22 s on one H100.", "RPBE single point of the host alone in the perfect supercell, with a search for lower electronic states, in our DFT code (243 atoms): 603 s on 16 vCPUs (AMD EPYC)."]}